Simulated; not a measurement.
{"material": "F-43m ZnTe(110) on Cmcm Ta₃N₅(001)", "family": "junctions of semiconductors and insulators", "design": {"substrate": "Ta3N5", "film": "ZnTe", "fit": 1}, "method": "One abrupt interface between two stoichiometric slabs in vacuum, at 0 K, with the film strained to the substrate. Indices are on the axes of each space group's standard setting. Each crystal was relaxed beforehand in r²SCAN+rVV10 in VASP. The learned potential PET-MAD ranked its faces and endings, and with D3 chose the arrangement, and but for magnetic metals and some other magnets set the film's thinning and inner displacements and each slab's far face, which DFT holds as they are. r²SCAN+rVV10 in our DFT code (PAW, 480 eV, dipole correction) relaxed up to 6 Å on each side of the interface, and the same atoms of each slab alone, for up to three pairs of endings. The values are those of the pair with the highest work of separation less the cost of its two cuts, which is the potential's less what the bare slabs gain in DFT. Band edges are those of the unstrained bulk crystals in HSE06, plus any spin–orbit shift from r²SCAN in VASP, lined up by the atoms' potentials in each slab's middle, and followed to the interface along any field there.", "check_against_measurements": {"summary": "The valence offsets were compared with published measurements on 103 pairs, whatever face was measured, and the conduction offsets on 40, many of them derived from measured gaps. They were 0.91 and 0.93 eV off (root mean square). Half of the valence offsets were within 0.38 eV, but 19 missed by over 1 eV, and the worst by 3.9 eV. Sorted afterwards, those with a face that is said to be made neutral by a partly filled plane, or with a warning of a field, did no better than predicting no change, and those with a gap of over 6 eV were about 1.2 eV off. The work and the dipole are unchecked. About a fifth of the library was added after this comparison: most of its magnets, ordered alloys and semimetals, every crystal of over 24 atoms, and those with Pr, Nd or a noble gas.", "properties": {"valence offset": {"bar": "missed, with a mean error in a change of 0.92 eV, against a bar of 0.35 and 1.76 for predicting no change", "least_change_taken_as_resolved": "0.95 eV"}, "conduction offset": {"bar": "missed, with a mean error in a change of 0.70 eV, against a bar of 0.35 and 1.42 for predicting no change", "least_change_taken_as_resolved": "0.95 eV"}}}, "known_limit": "Our DFT code often warns that a k-mesh, which is shifted off Γ, lacks the crystal's symmetry. For 107 bulk crystals with that warning, the HSE06 gaps were within 0.1 eV of VASP's. Its effect on the slabs is untested.", "warnings": ["Nothing tests how far the two crystals would react in time, or whether this interface could be grown. Other faces, endings or oxygen contents can give very different values."], "substrate": {"formula": "Ta3N5", "space_group": "Cmcm", "lattice_lengths_A": [3.874, 10.24, 10.272], "face": "(001)", "cells_in_the_ending": 1, "outer_planes_before_relaxing": "TaN, N at 0.6 Å, TaN at 2.0 Å", "on_the_relaxed_bare_face": "each element's outermost atom lies at a depth of 0.0 Å for N and 0.2 Å for Ta", "hse06_gap_eV": 2.24, "r2scan_rvv10_gap_without_spin_orbit_coupling_eV": 1.58, "spin_orbit_coupling_included": true, "bare_ionisation_energy_eV": 5.39, "bare_electron_affinity_eV": 3.15}, "film": {"formula": "ZnTe", "space_group": "F-43m", "lattice_lengths_A": [6.085, 6.085, 6.085], "face": "(110)", "cells_in_the_ending": 1, "outer_planes_before_relaxing": "ZnTe, ZnTe at 2.2 Å", "on_the_relaxed_bare_face": "each element's outermost atom lies at a depth of 0.0 Å for Te and 0.7 Å for Zn", "note": "The lattice lengths are the unstrained crystal's, and the bare levels the strained film's.", "hse06_gap_eV": 2.03, "r2scan_rvv10_gap_without_spin_orbit_coupling_eV": 1.83, "spin_orbit_coupling_included": true, "bare_ionisation_energy_eV": 5.36, "bare_electron_affinity_eV": 3.33}, "fit": "3 cells of ZnTe(110) on 4 of Ta₃N₅(001), with [1-1-2] along [100], in 79.3 Å² and 214 atoms; the film is strained by +4.0% and −2.8% in the plane and −0.4% along its normal", "values": {"valence_offset_eV": 0.25, "conduction_offset_eV": 0.05, "work_of_separation_J_per_m2": 0.6, "shortest_distance_across_A": 1.97, "interface_dipole_eV": 0.23, "alignment": "between types I and II, as the two conduction edges are nearly level"}, "standard_errors": {}, "definitions": {"valence_offset_eV": "The film's valence edge less the substrate's.", "conduction_offset_eV": "The film's conduction edge less the substrate's.", "work_of_separation_J_per_m2": "The energy to part the interface into two relaxed slabs, with the film still strained.", "shortest_distance_across_A": "The shortest distance between an atom of the substrate and one of the film.", "interface_dipole_eV": "How far joining raises the film's levels against the substrate's, from where a common vacuum level puts them."}, "search": ["the learned potential PET-MAD, with D3's dispersion, relaxed 32 placings, and has a work of separation of 0.66 J/m² for this one", "Ta₃N₅ ends, before relaxing and in one cell of its face, in TaN, N at 0.6 Å, TaN at 2.0 Å", "ZnTe ends, before relaxing and in one cell of its face, in ZnTe, ZnTe at 2.2 Å"], "other_endings": [], "bonding": "shortest distance across 1.97 Å (Zn–N, the film's atom first); contacts within 1.17 times their covalent radii and 0.7 Å of both atoms' shortest: Zn–N 1.3 per nm² at 1.97 Å, Te–Ta 3.8 per nm² at 2.91–3.34 Å", "structure": {"cell_A": [[-7.748, 0.0, 0.0], [0.0, -10.24, 0.0], [0.0, 0.0, 57.6]], "symbols": "Ta N N Ta N N N Ta Ta N N Ta N N N Ta Ta N N Ta N N N Ta Ta N N Ta N N N Ta Ta N N Ta N N N Ta Ta N N Ta N N N Ta Ta N N Ta N N N Ta Ta N N Ta N N N Ta Ta N N Ta N N N Ta Ta N N Ta N N N Ta Ta N N Ta N N N Ta Ta N N Ta N N N Ta Ta N N Ta N N N Ta Ta N N Ta N N N Ta Ta N N Ta N N N Ta Ta N N Ta N N N Ta Ta N N Ta N N N Ta Ta N N Ta N N N Ta Ta N N Ta N N N Ta Ta N N Ta N N N Ta Zn Te Zn Te Zn Te Zn Te Zn Te Zn Te Zn Te Zn Te Zn Te Zn Te Zn Te Zn Te Zn Te Zn Te Zn Te Zn Te Zn Te Zn Te Zn Te Zn Te Zn Te Zn Te Zn Te Zn Te Zn Te Zn Te Zn Te", "substrate_atoms": 160, "positions_from_the_learned_potential_A": [[-1.94, -3.66, 6.97], [-3.88, -3.1, 6.7], [-3.88, -0.3, 7.42], [-3.87, -1.88, 8.53], [-1.94, -2.61, 8.64], [-3.87, -0.46, 10.03], [-3.87, -3.13, 10.44], [-1.93, -3.74, 10.64], [-3.87, -1.37, 11.85], [-1.94, -1.96, 11.99], [-1.94, -4.64, 12.46], [-1.94, -3.1, 13.8], [-3.87, -2.43, 13.8], [-1.94, -4.64, 15.14], [-1.94, -1.96, 15.61], [-3.87, -1.37, 15.75], [-1.94, -3.75, 16.98], [-3.87, -3.16, 17.12], [-3.87, -0.48, 17.59], [-3.87, -2.02, 18.94], [-1.94, -2.69, 18.94], [-3.87, -0.48, 20.28], [-3.87, -3.16, 20.75], [-1.94, -3.75, 20.89], [-3.87, -1.37, 22.12], [-1.94, -1.96, 22.26], [-1.94, -4.64, 22.73], [-1.94, -3.1, 24.07], [-3.87, -2.43, 24.07], [-1.94, -4.64, 25.42], [-1.94, -1.96, 25.88], [-3.87, -1.37, 26.02], [-1.94, -3.75, 27.24], [-3.87, -3.13, 27.42], [-3.86, -0.46, 27.85], [-3.88, -1.89, 29.38], [-1.95, -2.65, 29.23], [-3.92, -0.31, 30.53], [-3.86, -3.11, 31.13], [-1.93, -3.68, 30.92], [-0.0, -8.78, 6.97], [-1.94, -8.22, 6.7], [-1.94, -5.42, 7.42], [-1.94, -7.0, 8.53], [-0.0, -7.73, 8.64], [-1.94, -5.58, 10.03], [-1.94, -8.25, 10.44], [-7.75, -8.86, 10.64], [-1.94, -6.49, 11.85], [0.0, -7.08, 11.99], [-7.75, -9.76, 12.46], [-7.75, -8.22, 13.8], [-1.94, -7.55, 13.8], [-7.75, -9.76, 15.14], [0.0, -7.08, 15.61], [-1.94, -6.49, 15.75], [-0.0, -8.87, 16.98], [-1.94, -8.28, 17.12], [-1.94, -5.6, 17.59], [-1.94, -7.14, 18.94], [0.0, -7.81, 18.94], [-1.94, -5.6, 20.28], [-1.94, -8.28, 20.75], [-0.0, -8.87, 20.89], [-1.94, -6.49, 22.12], [0.0, -7.08, 22.26], [-7.75, -9.76, 22.73], [-7.75, -8.22, 24.07], [-1.94, -7.55, 24.07], [-7.75, -9.76, 25.42], [0.0, -7.08, 25.88], [-1.94, -6.49, 26.02], [-0.01, -8.87, 27.24], [-1.95, -8.26, 27.44], [-1.92, -5.59, 27.85], [-1.96, -7.03, 29.38], [-7.73, -7.78, 29.23], [-1.97, -5.47, 30.51], [-1.91, -8.31, 31.07], [-0.02, -8.87, 30.88], [-5.81, -3.66, 6.97], [-0.0, -3.1, 6.7], [-0.0, -0.3, 7.42], [-0.0, -1.88, 8.53], [-5.81, -2.61, 8.64], [-7.75, -0.46, 10.03], [-0.0, -3.13, 10.44], [-5.81, -3.74, 10.64], [0.0, -1.37, 11.85], [-5.81, -1.96, 11.99], [-5.81, -4.64, 12.46], [-5.81, -3.1, 13.8], [0.0, -2.43, 13.8], [-5.81, -4.64, 15.14], [-5.81, -1.96, 15.61], [0.0, -1.37, 15.75], [-5.81, -3.75, 16.98], [0.0, -3.16, 17.12], [-0.0, -0.48, 17.59], [-0.0, -2.02, 18.94], [-5.81, -2.69, 18.94], [-0.0, -0.48, 20.28], [0.0, -3.16, 20.75], [-5.81, -3.75, 20.89], [0.0, -1.37, 22.12], [-5.81, -1.96, 22.26], [-5.81, -4.64, 22.73], [-5.81, -3.1, 24.07], [0.0, -2.43, 24.07], [-5.81, -4.64, 25.42], [-5.81, -1.96, 25.88], [0.0, -1.37, 26.02], [-5.8, -3.71, 27.23], [-7.74, -3.14, 27.42], [-0.01, -0.47, 27.82], [-7.7, -1.96, 29.33], [-5.77, -2.64, 29.23], [-7.68, -0.39, 30.43], [-7.72, -3.21, 31.0], [-5.77, -3.76, 30.96], [-3.88, -8.78, 6.97], [-5.81, -8.22, 6.7], [-5.81, -5.42, 7.42], [-5.81, -7.0, 8.53], [-3.87, -7.73, 8.64], [-5.81, -5.58, 10.03], [-5.81, -8.25, 10.44], [-3.87, -8.86, 10.64], [-5.81, -6.49, 11.85], [-3.87, -7.08, 11.99], [-3.87, -9.76, 12.46], [-3.87, -8.22, 13.8], [-5.81, -7.55, 13.8], [-3.87, -9.76, 15.14], [-3.87, -7.08, 15.61], [-5.81, -6.49, 15.75], [-3.87, -8.87, 16.98], [-5.81, -8.28, 17.12], [-5.81, -5.6, 17.59], [-5.81, -7.14, 18.94], [-3.87, -7.81, 18.94], [-5.81, -5.6, 20.28], [-5.81, -8.28, 20.75], [-3.87, -8.87, 20.89], [-5.81, -6.49, 22.12], [-3.87, -7.08, 22.26], [-3.87, -9.76, 22.73], [-3.87, -8.22, 24.07], [-5.81, -7.55, 24.07], [-3.87, -9.76, 25.42], [-3.87, -7.08, 25.88], [-5.81, -6.49, 26.02], [-3.87, -8.87, 27.25], [-5.81, -8.25, 27.41], [-5.83, -5.58, 27.84], [-5.81, -6.99, 29.25], [-3.92, -7.75, 29.31], [-5.71, -5.5, 30.44], [-5.92, -8.24, 31.37], [-3.87, -8.81, 31.04], [-0.75, -4.0, 50.17], [-6.22, -4.97, 50.9], [-5.03, -4.26, 48.66], [-2.48, -5.06, 48.56], [-6.3, -7.66, 46.42], [-6.33, -5.04, 46.46], [-5.02, -4.25, 44.31], [-2.47, -5.05, 44.31], [-1.15, -4.25, 42.17], [-6.35, -5.05, 42.17], [-5.02, -4.25, 40.03], [-2.47, -5.05, 40.03], [-1.13, -4.21, 37.95], [-6.37, -5.1, 37.93], [-5.02, -4.29, 35.86], [-2.49, -5.06, 35.84], [-0.88, -3.97, 34.16], [-6.29, -4.92, 33.67], [-3.33, -0.59, 50.17], [-1.05, -1.56, 50.9], [-7.61, -0.85, 48.66], [-5.06, -1.65, 48.56], [-1.14, -4.25, 46.42], [-1.17, -1.63, 46.46], [-7.61, -0.84, 44.31], [-5.06, -1.64, 44.31], [-3.73, -0.84, 42.17], [-1.18, -1.64, 42.17], [-7.61, -0.84, 40.03], [-5.06, -1.64, 40.03], [-3.75, -0.82, 37.91], [-1.2, -1.6, 37.86], [-7.7, -0.78, 35.67], [-5.18, -1.7, 35.84], [-3.52, -0.74, 34.16], [-1.22, -1.54, 33.42], [-5.91, -7.42, 50.17], [-3.63, -8.39, 50.9], [-2.45, -7.68, 48.66], [-7.64, -8.47, 48.56], [-3.72, -0.83, 46.42], [-3.75, -8.46, 46.46], [-2.44, -7.66, 44.31], [-7.64, -8.46, 44.31], [-6.32, -7.66, 42.17], [-3.77, -8.46, 42.17], [-2.44, -7.66, 40.03], [-7.64, -8.46, 40.03], [-6.33, -7.72, 37.82], [-3.74, -8.46, 37.89], [-2.22, -7.66, 35.88], [-7.51, -8.42, 35.52], [-6.11, -7.49, 33.21], [-3.77, -8.45, 33.92]], "relaxed_positions_A": [[-1.94, -3.66, 6.97], [-3.88, -3.1, 6.7], [-3.88, -0.3, 7.42], [-3.87, -1.88, 8.53], [-1.94, -2.61, 8.64], [-3.87, -0.46, 10.03], [-3.87, -3.13, 10.44], [-1.93, -3.74, 10.64], [-3.87, -1.37, 11.85], [-1.94, -1.96, 11.99], [-1.94, -4.64, 12.46], [-1.94, -3.1, 13.8], [-3.87, -2.43, 13.8], [-1.94, -4.64, 15.14], [-1.94, -1.96, 15.61], [-3.87, -1.37, 15.75], [-1.94, -3.75, 16.98], [-3.87, -3.16, 17.12], [-3.87, -0.48, 17.59], [-3.87, -2.02, 18.94], [-1.94, -2.69, 18.94], [-3.87, -0.48, 20.28], [-3.87, -3.16, 20.75], [-1.94, -3.75, 20.89], [-3.87, -1.37, 22.12], [-1.94, -1.96, 22.26], [-1.94, -4.64, 22.73], [-1.94, -3.1, 24.07], [-3.87, -2.43, 24.07], [-1.94, -4.64, 25.42], [-1.94, -1.96, 25.88], [-3.87, -1.37, 26.02], [-1.94, -3.73, 27.23], [-3.87, -3.14, 27.42], [-3.87, -0.46, 27.85], [-3.88, -1.86, 29.34], [-1.95, -2.64, 29.22], [-3.9, -0.33, 30.56], [-3.86, -3.1, 31.13], [-1.93, -3.67, 30.9], [-0.0, -8.78, 6.97], [-1.94, -8.22, 6.7], [-1.94, -5.42, 7.42], [-1.94, -7.0, 8.53], [-0.0, -7.73, 8.64], [-1.94, -5.58, 10.03], [-1.94, -8.25, 10.44], [-7.75, -8.86, 10.64], [-1.94, -6.49, 11.85], [0.0, -7.08, 11.99], [-7.75, -9.76, 12.46], [-7.75, -8.22, 13.8], [-1.94, -7.55, 13.8], [-7.75, -9.76, 15.14], [0.0, -7.08, 15.61], [-1.94, -6.49, 15.75], [0.0, -8.87, 16.98], [-1.94, -8.28, 17.12], [-1.94, -5.6, 17.59], [-1.94, -7.14, 18.94], [0.0, -7.81, 18.94], [-1.94, -5.6, 20.28], [-1.94, -8.28, 20.75], [0.0, -8.87, 20.89], [-1.94, -6.49, 22.12], [0.0, -7.08, 22.26], [-7.75, -9.76, 22.73], [-7.75, -8.22, 24.07], [-1.94, -7.55, 24.07], [-7.75, -9.76, 25.42], [0.0, -7.08, 25.88], [-1.94, -6.49, 26.02], [-0.01, -8.86, 27.23], [-1.95, -8.26, 27.45], [-1.93, -5.59, 27.84], [-1.96, -7.0, 29.34], [-7.72, -7.74, 29.24], [-1.96, -5.47, 30.53], [-1.91, -8.31, 31.05], [-0.02, -8.84, 30.87], [-5.81, -3.66, 6.97], [-0.0, -3.1, 6.7], [-0.0, -0.3, 7.42], [-0.0, -1.88, 8.53], [-5.81, -2.61, 8.64], [-7.75, -0.46, 10.03], [-0.0, -3.13, 10.44], [-5.81, -3.74, 10.64], [0.0, -1.37, 11.85], [-5.81, -1.96, 11.99], [-5.81, -4.64, 12.46], [-5.81, -3.1, 13.8], [0.0, -2.43, 13.8], [-5.81, -4.64, 15.14], [-5.81, -1.96, 15.61], [0.0, -1.37, 15.75], [-5.81, -3.75, 16.98], [0.0, -3.16, 17.12], [0.0, -0.48, 17.59], [0.0, -2.02, 18.94], [-5.81, -2.69, 18.94], [0.0, -0.48, 20.28], [0.0, -3.16, 20.75], [-5.81, -3.75, 20.89], [0.0, -1.37, 22.12], [-5.81, -1.96, 22.26], [-5.81, -4.64, 22.73], [-5.81, -3.1, 24.07], [0.0, -2.43, 24.07], [-5.81, -4.64, 25.42], [-5.81, -1.96, 25.88], [0.0, -1.37, 26.02], [-5.8, -3.7, 27.22], [-7.74, -3.15, 27.42], [-0.01, -0.47, 27.82], [-7.7, -1.93, 29.31], [-5.77, -2.64, 29.23], [-7.68, -0.38, 30.45], [-7.72, -3.18, 31.0], [-5.77, -3.73, 30.96], [-3.88, -8.78, 6.97], [-5.81, -8.22, 6.7], [-5.81, -5.42, 7.42], [-5.81, -7.0, 8.53], [-3.87, -7.73, 8.64], [-5.81, -5.58, 10.03], [-5.81, -8.25, 10.44], [-3.87, -8.86, 10.64], [-5.81, -6.49, 11.85], [-3.87, -7.08, 11.99], [-3.87, -9.76, 12.46], [-3.87, -8.22, 13.8], [-5.81, -7.55, 13.8], [-3.87, -9.76, 15.14], [-3.87, -7.08, 15.61], [-5.81, -6.49, 15.75], [-3.87, -8.87, 16.98], [-5.81, -8.28, 17.12], [-5.81, -5.6, 17.59], [-5.81, -7.14, 18.94], [-3.87, -7.81, 18.94], [-5.81, -5.6, 20.28], [-5.81, -8.28, 20.75], [-3.87, -8.87, 20.89], [-5.81, -6.49, 22.12], [-3.87, -7.08, 22.26], [-3.87, -9.76, 22.73], [-3.87, -8.22, 24.07], [-5.81, -7.55, 24.07], [-3.87, -9.76, 25.42], [-3.87, -7.08, 25.88], [-5.81, -6.49, 26.02], [-3.87, -8.86, 27.24], [-5.81, -8.26, 27.42], [-5.82, -5.58, 27.84], [-5.81, -6.95, 29.24], [-3.92, -7.75, 29.3], [-5.72, -5.49, 30.48], [-5.89, -8.25, 31.38], [-3.86, -8.8, 31.02], [-0.74, -4.04, 50.18], [-6.21, -5.01, 50.92], [-5.02, -4.3, 48.68], [-2.47, -5.09, 48.58], [-6.29, -7.69, 46.44], [-6.33, -5.08, 46.48], [-5.02, -4.28, 44.33], [-2.47, -5.08, 44.33], [-1.14, -4.28, 42.19], [-6.34, -5.08, 42.19], [-5.02, -4.28, 40.05], [-2.47, -5.08, 40.05], [-1.13, -4.24, 37.95], [-6.37, -5.13, 37.95], [-5.03, -4.31, 35.85], [-2.5, -5.1, 35.86], [-0.86, -3.99, 34.24], [-6.28, -4.92, 33.65], [-3.32, -0.62, 50.18], [-1.04, -1.59, 50.92], [-7.6, -0.88, 48.68], [-5.05, -1.68, 48.58], [-1.13, -4.28, 46.44], [-1.16, -1.66, 46.48], [-7.6, -0.87, 44.33], [-5.05, -1.67, 44.33], [-3.73, -0.87, 42.19], [-1.18, -1.67, 42.19], [-7.6, -0.87, 40.05], [-5.05, -1.67, 40.05], [-3.75, -0.85, 37.92], [-1.19, -1.63, 37.89], [-7.73, -0.81, 35.67], [-5.19, -1.71, 35.86], [-3.56, -0.78, 34.13], [-1.25, -1.59, 33.43], [-5.9, -7.45, 50.18], [-3.62, -8.42, 50.92], [-2.44, -7.71, 48.68], [-7.63, -8.51, 48.58], [-3.71, -0.87, 46.44], [-3.74, -8.49, 46.48], [-2.43, -7.7, 44.33], [-7.63, -8.5, 44.33], [-6.31, -7.7, 42.19], [-3.76, -8.5, 42.19], [-2.43, -7.7, 40.05], [-7.63, -8.5, 40.05], [-6.33, -7.76, 37.82], [-3.74, -8.48, 37.92], [-2.22, -7.71, 35.88], [-7.51, -8.45, 35.52], [-6.06, -7.48, 33.18], [-3.75, -8.48, 33.91]], "largest_force_eV_per_A": 0.048}, "run_times": ["structure search with the learned potential PET-MAD and D3 (214 atoms): 407 s on 16 vCPUs (AMD EPYC).", "r²SCAN+rVV10 potentials and edges of a bulk crystal in our DFT code, 2 runs (2 to 16 atoms): 4 to 6 s each on 16 vCPUs (AMD EPYC).", "HSE06 band edges of a bulk crystal in our DFT code, 2 runs (2 to 16 atoms): 13 to 26 s each on 16 vCPUs (AMD EPYC, Intel Xeon).", "r²SCAN+rVV10 relaxation of a slab in our DFT code, 3 runs (54 to 214 atoms): 29 to 906 s each on 16 vCPUs (AMD EPYC).", "r²SCAN+rVV10 single point of a slab in our DFT code, 3 runs (54 to 214 atoms): 43 to 405 s each on 16 vCPUs (AMD EPYC, Intel Xeon)."]}